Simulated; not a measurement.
{"formula": "Fr2TlNbO4", "space_group": "I-4", "property": "orbital make-up of the electronic states", "method": {"name": "r²SCAN, with Löwdin's projections of the states", "program": "our DFT code", "known_error": "In our tests on 61 crystals, our DFT code and VASP agreed within 0.05 eV on a centre and 1 point on a share nine times in ten, but another choice of orbitals often changes a share by 10 to 60% of itself, and typically moves a centre by 0.1 eV, or by 0.3 for an early metal's d and 0.7 for a metal's p."}, "notes": ["Our DFT code projects the states on free atoms' orbitals, made orthogonal by Löwdin's method, and our own script averages over energy, so counts and shares are approximate.", "A shell's centre is the mean energy of the middle 80% of its filled states, over all its element's atoms, and its marks are the means around their 10% and 90% points. Its count includes its share of the bonds, so a formally empty shell has one too.", "What a shell has below the lowest energy that is counted, as in the 2s bands of N, O and F, is left out, so its count can be short.", "Energies are from the valence-band top, and states are counted down to −12 eV, or −17 for Tl 6s. A shell may have gaps between its marks, so its centre is a mean and needn't be a level. Weight in a distant band can pull a mark far out, and the centre too.", "The shares of the highest filled and the lowest empty state are means over any states that are degenerate with them. Those within 0.3 eV can differ, since a flatter band nearby can outweigh that state.", "The rest of the states lies in shells that aren't named, such as most elements' outer s, or in no orbital, as between the atoms. Most metals' empty p shells aren't projected on, so their neighbours' counts and shares take in part of that weight.", "These states are calculated without spin–orbit coupling, which would split Tl 6p.", "The remaining notes are on the crystal's structure and ground state.", "Nearly all the compounds of Fr from which the hull is built are copies of like elements' compounds, so a missing competing phase is likelier than usual.", "The gap in r²SCAN is typically 20 to 30% too narrow, by our tests.", "With spin–orbit coupling a gap in r²SCAN is usually too narrow, so it needn't be nearer the real one than the gap without."], "structure": {"cell": {"a": 7.002, "c": 8.201}, "sites": [["Fr", "2a", 0, 0, 0], ["Fr", "2c", 0, 0.5, 0.25], ["Tl", "2b", 0, 0, 0.5], ["Nb", "2d", 0, 0.5, 0.75], ["O", "8g", 0.1328, 0.327, 0.6208]], "relaxed_in": "r²SCAN", "starting_structure": "a guess, made by putting other elements into another crystal's structure, with its cell estimated from like compounds, by learned potentials and a fit to DFT's volumes"}, "values": {"filled_shells": {"Tl 6s": {"electrons_per_atom": 1.8, "centre_eV": -3.34, "lower_mark_eV": -5.0, "upper_mark_eV": -0.1}, "Tl 6p": {"electrons_per_atom": 0.6, "centre_eV": -2.8, "lower_mark_eV": -6.9, "upper_mark_eV": -1.1}, "Nb 4d": {"electrons_per_atom": 2.8, "centre_eV": -2.84, "lower_mark_eV": -3.9, "upper_mark_eV": -2.3}, "O 2p": {"electrons_per_atom": 4.9, "centre_eV": -1.81, "lower_mark_eV": -3.3, "upper_mark_eV": -0.7}}, "shares_within_0.3_eV_of_the_valence_band_top_percent": {"O 2p": 66, "Tl 6s": 22, "Nb 4d": 3, "the rest": 8}, "shares_within_0.3_eV_of_the_conduction_band_bottom_percent": {"Tl 6p": 64, "Nb 4d": 4, "O 2p": 4, "Tl 6s": 1, "the rest": 27}, "shares_of_the_highest_filled_state_percent": {"O 2p": 67, "Tl 6s": 26, "Nb 4d": 3, "the rest": 5}, "shares_of_the_lowest_empty_state_percent": {"Tl 6p": 65, "Nb 4d": 4, "O 2p": 3, "Tl 6s": 1, "the rest": 27}}, "ground_state": {"method": "r²SCAN", "program": "our DFT code", "energy_above_hull_meV_per_atom": 46, "magnetic_order": "none"}, "run_times": {"this_property": ["Our DFT code, r²SCAN single point with density of states (8 atoms, 5×5×5 k-mesh, 11×11×11 k-mesh for the density of states): 27 s on 16 vCPUs (Intel Xeon)."]}}